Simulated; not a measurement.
{"series": "Adsorption of Ta(NtBu)(NEt2)3 on hydroxylated amorphous oxides", "what_changes": "the oxide", "about": "These values are gathered from the members' own records, and the series may have further members that aren't given here. A pair of members is compared in the methods that have both. The methods disagree on it if two put it in opposite orders, each by more than any stated margin, and it's otherwise too close to tell if one is within that margin. Signs are counted likewise. A percentage is null where the mean size is within the margin. Agreement between methods doesn't show that they're right.", "quantities": [{"quantity": "adsorption energy, in eV", "methods_and_checks": ["Plane-wave PAW DFT, with one adsorbate in a periodic slab's cell. A learned potential proposed the poses, r²SCAN+rVV10 relaxed the best, and the other functionals took its lowest structure, which they relaxed again on metals and left as it was elsewhere, so another form may be lower in them. Each value is for the lowest structure found in which the adsorbate stays whole, counted from the clean slab and the free adsorbate, and is negative for binding. A member that reacted in every start, or in effect in its lowest structure, is missing. Reactions weren't searched for and no barrier was calculated, so a member with no remark on a lower product may be only metastable too. Members can also differ in their cell, as each one's coverage shows, and unlike surfaces in their slab's thickness and in how fully they're ended."], "members": [{"member": "amorphous Al₂O₃ with 7.2 OH per nm²", "note": "0.5 per nm²; Ta bonded to the surface's O at 2.31 Å, hydrogen-bonded; counted from a metastable form of the clean slab; the search also met a lower product of a reaction, at -2.18 eV in r²SCAN+rVV10; its class is unchecked against measurements", "r²SCAN+rVV10": -1.5, "rev-vdW-DF2": -1.19, "RPBE-D3": -1.3, "HSE06-D3": -1.49, "ωB97M-V": -1.44}, {"member": "amorphous InGaZnO₄ with 6.9 OH per nm²", "note": "0.4 per nm²; Ta bonded to the surface's O at 2.16 Å, hydrogen-bonded, with 1 Ga–O bond of the slab opened; counted from a metastable form of the clean slab; its class is unchecked against measurements", "r²SCAN+rVV10": -1.7, "rev-vdW-DF2": -1.29, "RPBE-D3": -1.53, "HSE06-D3": -1.57, "ωB97M-V": -1.79}, {"member": "amorphous HfO₂ with 6.7 OH per nm²", "note": "0.4 per nm²; hydrogen-bonded, reaching below the outermost atoms; the search also met a lower product of a reaction, at -1.97 eV in r²SCAN+rVV10; its class is unchecked against measurements", "r²SCAN+rVV10": -1.52, "rev-vdW-DF2": -1.2, "RPBE-D3": -1.55, "HSE06-D3": -1.77, "ωB97M-V": -1.59}], "agreement": {"margin": 0.05, "all methods": {"on_each_member's_sign": {"agree": 3, "disagree": 0}, "on_each_pair's_order": {"agree": 1, "disagree": 1, "too_close_to_tell": 1}}, "rev-vdW-DF2 against r²SCAN+rVV10": {"on_each_member's_sign": {"agree": 3, "disagree": 0}, "on_each_pair's_order": {"agree": 2, "disagree": 0, "too_close_to_tell": 1}, "mean_difference": 0.347, "mean_absolute_difference_as_percent_of_the_mean_size": 22.0, "mean_absolute_difference_in_changes_between_members_as_percent_of_their_mean_size": 50.0}, "RPBE-D3 against r²SCAN+rVV10": {"on_each_member's_sign": {"agree": 3, "disagree": 0}, "on_each_pair's_order": {"agree": 1, "disagree": 0, "too_close_to_tell": 2}, "mean_difference": 0.113, "mean_absolute_difference_as_percent_of_the_mean_size": 8.5, "mean_absolute_difference_in_changes_between_members_as_percent_of_their_mean_size": 115.0}, "HSE06-D3 against r²SCAN+rVV10": {"on_each_member's_sign": {"agree": 3, "disagree": 0}, "on_each_pair's_order": {"agree": 1, "disagree": 1, "too_close_to_tell": 1}, "mean_difference": -0.0367, "mean_absolute_difference_as_percent_of_the_mean_size": 8.3, "mean_absolute_difference_in_changes_between_members_as_percent_of_their_mean_size": 190.0}, "ωB97M-V against r²SCAN+rVV10": {"on_each_member's_sign": {"agree": 3, "disagree": 0}, "on_each_pair's_order": {"agree": 2, "disagree": 0, "too_close_to_tell": 1}, "mean_difference": -0.0333, "mean_absolute_difference_as_percent_of_the_mean_size": 4.7, "mean_absolute_difference_in_changes_between_members_as_percent_of_their_mean_size": 75.0}}}]}